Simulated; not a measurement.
{"series": "Pairs of Ga on a site of Sn with a defect on a site of O in rutile SnO2, at the charge +1", "what_changes": "the partner", "about": "These values are gathered from the members' own records, and the series may have further members that aren't given here. A pair of members is compared in the methods that have both. The methods disagree on it if two put it in opposite orders, each by more than any stated margin, and it's otherwise too close to tell if one is within that margin. Signs are counted likewise. A percentage is null where the mean size is within the margin. Agreement between methods doesn't show that they're right.", "quantities": [{"quantity": "the relaxation volume with the Fermi level tied to the conduction band's edge, in Å³", "methods_and_checks": ["Plane-wave PAW DFT, from supercells' stresses, with each method on its own lattice. Against measurements, and as a share of their mean size, HSE06 missed the volumes of 12 dopants in Si, Ge, GaAs and diamond by 20% on average, the pressure shifts of 16 levels in Si, Ge, GaAs and InP by 19%, and the traceless dipoles of 6 defects in Si and diamond by 26%, with every clear sign right. Most of those levels' shifts are largely the band's own. No other host was checked, and so no oxide or nitride."], "members": [{"member": "F on a site of O", "HSE06": 6.4, "DD-r²SCAN": 6.0, "HSEsol": 5.8}, {"member": "a vacancy of O", "HSE06": 5.4, "DD-r²SCAN": 5.0, "r²SCAN": 4.7, "HSEsol": 4.9}], "agreement": {"margin": 0.7, "all methods": {"on_each_member's_sign": {"agree": 2, "disagree": 0}, "on_each_pair's_order": {"agree": 1, "disagree": 0}}, "DD-r²SCAN against HSE06": {"on_each_member's_sign": {"agree": 2, "disagree": 0}, "on_each_pair's_order": {"agree": 1, "disagree": 0}, "mean_difference": -0.4, "mean_absolute_difference_as_percent_of_the_mean_size": 6.8, "mean_absolute_difference_in_changes_between_members_as_percent_of_their_mean_size": 0.0}, "HSEsol against HSE06": {"on_each_member's_sign": {"agree": 2, "disagree": 0}, "on_each_pair's_order": {"agree": 1, "disagree": 0}, "mean_difference": -0.55, "mean_absolute_difference_as_percent_of_the_mean_size": 9.3, "mean_absolute_difference_in_changes_between_members_as_percent_of_their_mean_size": 10.0}}}]}